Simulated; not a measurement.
{"property": "nucleation of a metal on a surface: a small cluster, flat against heaped", "metal": "W", "atoms": 6, "substrate": "bare MgO(100)", "series": ["W clusters on bare MgO(100), by the number of atoms", "Clusters of 6 atoms on bare MgO(100), by the metal", "Clusters of 6 W atoms, by the substrate"], "slab": "The slab was cut from the bulk crystal, with 3 planes, of which the lowest is held. Its back is bare and relaxed. Its cell has 96 atoms.", "method": "Plane-wave PAW DFT, with a dipole correction, a 2×2 k-mesh shifted off Γ and 0.03 eV of Gaussian smearing, from which the energies are extrapolated to none. r²SCAN+rVV10 (cutoff 570 eV) chose the structures. PBEsol (510 eV) and rev-vdW-DF2 (510 eV) relaxed those again wherever they give a value, with no wider search. All are on r²SCAN+rVV10's lattice. HSE06+D3(BJ) (510 eV) gives single points on r²SCAN+rVV10's structures. In the DFT code each final energy had a search for lower electronic states with collinear spins, which doesn't try every magnetic order. There is no spin–orbit, zero-point or thermal term, and no vibrations were calculated. The free atom is in each method's lowest state, which needn't be the real atom's.", "search": "The learned potentials PET-MAD-S v1.6.0 and PET-OMat-S v1.0.0 (with D3) and a third one relaxed 530 random, grown and altered starts, and any that split or came within 4.3 Å of its periodic image was dropped. r²SCAN+rVV10 at 450 eV on a 1×1 k-mesh shifted off Γ began to relax 22 of their low structures, and went on with 6, of which 2 had the full settings. A potential also chose some of the relaxations' steps, but every structure here ends on DFT's own forces (at most 0.06 eV/Å, or 0.08 in the other relaxed methods).", "definitions": "A cluster is heaped if an atom sits on top of others, or stands over 1.2 Å above one and clearly further from the slab, so an upright one counts. Any other is called flat, and can be tilted, puckered or even three-dimensional. Either may be a saddle. One under which a bond of the slab has parted counts apart, as reacted. Reactions, alloying and defects weren't searched for. But for their difference, the energies are of the lower of flat and heaped, and a positive binding is a gain.", "known_errors": "This method missed our own marks against measurements. In r²SCAN+rVV10, dimers' binding on metals had a median error of 47% (0.09 eV; always guessing the measured median gives 34%), too strong in 6 of 14, with the right sign in 10 of 11 changes over 0.1 eV. Lone atoms' binding, nearly all on metals, had a median error of 26% (0.53 eV; always guessing the measured median gives 15%), too strong in 21 of 26, with the right sign in 48 of 62 changes over 0.1 eV. Whether the flat cluster of six is the lower gave the observed wetting in 50 of 59 pairs, and wrongly said 'wets' in 9 and 'does not wet' in 0, while guessing that metals alone are wetted gets 50. No nitride, silica or passivated face was among these. A search of twice the effort from another seed, on 25 random pairs of this sort, ended over 0.1 eV lower for 8 of 129 structures and as much higher for 1 (by at most 1.2 eV, or 11% of that one's binding against free atoms). It found 6 forms that the first hadn't, and missed 3. With a denser mesh (and a metal one layer thicker) or a wider sheet, the binding per atom of 12 clusters of four against free atoms moved by at most 0.09 eV (2%). Heaped less flat moved by at most 0.11 eV (10% of its mean size), but for one case whose new search missed the lowest heap, by 2.0 eV.", "doubts": ["Some of these results are doubtful; see the notes after them."], "note": "Its flat form's atoms differ in height by 1.1 Å, so that form isn't a level layer.", "energies_eV": {"heaped less flat, for the whole cluster (positive if flat is lower)": {"r²SCAN+rVV10": -2.18, "PBEsol": -2.39, "rev-vdW-DF2": -2.38, "HSE06+D3(BJ)": -1.76}, "binding per atom, against lone adatoms": {"r²SCAN+rVV10": 3.54, "PBEsol": 4.21, "rev-vdW-DF2": 3.9, "HSE06+D3(BJ)": 3.12}, "binding of the last atom, against a lone adatom": {"r²SCAN+rVV10": 4.5, "PBEsol": 5.4, "rev-vdW-DF2": 4.99}, "energy per atom over the bulk metal": {"r²SCAN+rVV10": 3.44, "PBEsol": 3.29, "rev-vdW-DF2": 3.16}, "binding per atom, against free atoms": {"r²SCAN+rVV10": 4.91, "PBEsol": 5.85, "rev-vdW-DF2": 5.57, "HSE06+D3(BJ)": 4.82}, "binding against two clusters, of 4 and 2 atoms": {"r²SCAN+rVV10": 5.68, "PBEsol": 6.26, "rev-vdW-DF2": 5.99, "HSE06+D3(BJ)": 5.2}, "binding against two clusters, of 3 and 3 atoms": {"r²SCAN+rVV10": 6.56, "PBEsol": 7.05, "rev-vdW-DF2": 6.6}}, "agreement_on_the_sign": {"heaped less flat, for the whole cluster (positive if flat is lower)": "all 4 methods agree", "binding per atom, against lone adatoms": "all 4 methods agree"}, "structures_in_r²SCAN+rVV10": {"surface_cell_ang": [[11.87, 0.0], [0.0, 11.87]], "flat": {"shape": "three-dimensional", "raised_atoms": 0, "distances_between_neighbours_ang": [2.22, 2.31, 2.37, 2.37, 2.51, 2.56, 2.58, 2.71, 2.83], "each_atom's_nearest_in_the_slab_ang": ["O 2.19", "O 2.10", "O 2.22", "O 2.17", "O 2.12", "Mg 3.08"], "heights_over_the_clean_slab's_highest_atom_but_H_ang": [2.26, 2.02, 2.13, 2.16, 2.17, 3.12], "largest_move_of_a_slab_atom_but_H_ang": 0.2, "bader_charge_e": -0.43, "atoms'_Hirshfeld_moments_muB": [1.2, 0.1, 0.2, -0.1, -0.7, -0.7], "moment_of_the_cell_muB": 0.0, "highest_filled_and_lowest_empty_level_on_the_mesh_from_the_vacuum_eV": [-4.12, -3.49], "binding_within_the_cluster_lifted_off_and_frozen_eV": 20.43, "binding_of_that_frozen_cluster_to_the_slab_eV": 6.85, "distance_to_its_periodic_image_ang": 6.9, "atoms_from_its_middle_ang": ["W -1.36 2.77 -0.05", "W -1.12 0.23 -0.29", "W 1.20 -0.23 -0.18", "W 1.51 -2.58 -0.15", "W -0.78 -2.25 -0.14", "W 0.55 2.06 0.81"], "nearest_slab_atoms_ang": ["O -1.40 0.21 -2.38", "O -1.33 -2.81 -2.11", "O 1.72 -2.84 -2.29", "O -1.31 3.23 -2.19", "O 1.72 0.20 -2.30", "Mg 0.19 -1.27 -2.46", "Mg 0.29 1.78 -2.25", "Mg -2.92 1.68 -2.30", "Mg 3.25 -1.30 -2.26", "Mg 0.20 -4.35 -2.24", "Mg -2.91 -1.29 -2.25", "Mg 3.21 -4.31 -2.36", "Mg -2.83 4.68 -2.34", "Mg 0.24 4.67 -2.27"]}, "heaped": {"shape": "three-dimensional", "raised_atoms": 4, "distances_between_neighbours_ang": [2.29, 2.36, 2.36, 2.36, 2.36, 2.56, 2.56, 2.65, 2.65, 2.65, 2.66, 2.76], "each_atom's_nearest_in_the_slab_ang": ["O 4.57", "Mg 3.74", "O 4.58", "Mg 3.75", "O 2.08", "O 2.08"], "heights_over_the_clean_slab's_highest_atom_but_H_ang": [4.72, 3.84, 4.72, 3.85, 2.17, 2.17], "largest_move_of_a_slab_atom_but_H_ang": 0.25, "bader_charge_e": -0.15, "atoms'_Hirshfeld_moments_muB": [0.0, 0.0, 0.0, 0.0, 0.0, 0.0], "moment_of_the_cell_muB": 0.0, "highest_filled_and_lowest_empty_level_on_the_mesh_from_the_vacuum_eV": [-3.46, -2.56], "binding_within_the_cluster_lifted_off_and_frozen_eV": 24.86, "binding_of_that_frozen_cluster_to_the_slab_eV": 4.6, "distance_to_its_periodic_image_ang": 8.4, "atoms_from_its_middle_ang": ["W 0.01 1.38 1.14", "W 1.71 -0.02 0.26", "W 0.00 -1.38 1.14", "W -1.71 0.01 0.27", "W 0.00 -1.14 -1.41", "W 0.00 1.15 -1.41"], "nearest_slab_atoms_ang": ["O 0.00 1.66 -3.42", "O 0.00 -1.64 -3.43", "Mg 1.69 0.01 -3.47", "Mg -1.70 0.01 -3.48", "Mg -1.55 -3.03 -3.61", "Mg 1.54 -3.03 -3.61", "Mg 1.54 3.05 -3.61", "Mg -1.55 3.05 -3.60"]}}, "states_in_HSE06+D3(BJ)": {"flat": {"moment_of_the_cell_muB": -2.0, "highest_filled_and_lowest_empty_level_on_the_mesh_from_the_vacuum_eV": [-4.06, -3.11]}, "heaped": {"moment_of_the_cell_muB": 0.0, "highest_filled_and_lowest_empty_level_on_the_mesh_from_the_vacuum_eV": [-3.61, -2.26]}, "clean slab": {"band_edges_from_the_vacuum_on_a_2x2_mesh_through_Gamma_eV": [-6.11, -1.22]}, "D3's_part_of_heaped_less_flat_which_can_jump_with_coordination_eV": 1.2}, "lone_adatom": {"binding_against_the_free_atom_eV": {"r²SCAN+rVV10": 1.38, "PBEsol": 1.65, "rev-vdW-DF2": 1.67, "HSE06+D3(BJ)": 1.7}, "in_r²SCAN+rVV10": {"each_atom's_nearest_in_the_slab_ang": ["O 2.01"], "heights_over_the_clean_slab's_highest_atom_but_H_ang": [2.15], "largest_move_of_a_slab_atom_but_H_ang": 0.14, "bader_charge_e": -0.14, "atoms'_Hirshfeld_moments_muB": [3.7], "moment_of_the_cell_muB": 4.0, "highest_filled_and_lowest_empty_level_on_the_mesh_from_the_vacuum_eV": [-3.79, -2.11]}}, "free_atom's_unpaired_electrons": {"r²SCAN+rVV10": 6.0, "PBEsol": 6.0, "rev-vdW-DF2": 6.0, "HSE06+D3(BJ)": 6.0}, "bulk_metal_cohesive_energy_eV": {"r²SCAN+rVV10": 8.35, "PBEsol": 9.14, "rev-vdW-DF2": 8.73}, "clean_slab_in_r²SCAN+rVV10": {"band_edges_from_the_vacuum_on_a_2x2_mesh_through_Gamma_eV": [-5.46, -1.36]}, "other_runs": "Those of the lone adatom, the clean slab and the other references are in this pair's record of two atoms, and each smaller cluster's in its own.", "notes_on_the_results": {"doubts": ["The program questioned the state or energy of the flat cluster in HSE06+D3(BJ) (dispersion_reference_change)."]}, "run_times": ["relaxations with a learned potential, and not DFT, 5 runs (102 atoms): 1 to 29 s each on one shared H100.", "search for a cluster's structures on the learned potential PET-MAD-S v1.6.0 (102 atoms): 668 s on 8 vCPUs (Intel Xeon).", "search for a cluster's structures on the learned potential PET-OMat-S v1.0.0 (102 atoms): 574 s on 8 vCPUs (Intel Xeon).", "r²SCAN+rVV10 points of a first look at a cluster, in the DFT code, 10 runs (102 atoms): 616 to 1,371 s each on 8 vCPUs (AMD EPYC, Intel Xeon).", "r²SCAN+rVV10 points of a first look at a cluster (first steps chosen on PET-OMat-S v1.0.0, corrected to them), in the DFT code, 6 runs (102 atoms): 403 to 1,465 s each on 8 vCPUs (AMD EPYC, Intel Xeon).", "r²SCAN+rVV10 points of a first look at a cluster (first steps chosen on PET-MAD-S v1.6.0, corrected to them), in the DFT code, 6 runs (102 atoms): 579 to 2,384 s each on 8 vCPUs (AMD EPYC, AMD EPYC 9755, Intel Xeon).", "r²SCAN+rVV10 points that relax a cluster (first steps chosen on PET-MAD-S v1.6.0, corrected to them), in the DFT code, 3 runs (102 atoms): 172 to 1,238 s each on 8 vCPUs (AMD EPYC, Intel Xeon).", "r²SCAN+rVV10 points that relax a cluster (first steps chosen on PET-OMat-S v1.0.0, corrected to them), in the DFT code (102 atoms): 2,176 s on 8 vCPUs (Intel Xeon).", "r²SCAN+rVV10 points that relax a cluster, in the DFT code, 2 runs (102 atoms): 121 to 659 s each on 8 vCPUs (AMD EPYC 9755, Intel Xeon).", "r²SCAN+rVV10 points that relax a cluster, with the search for lower states (first steps chosen on PET-MAD-S v1.6.0, corrected to them), in the DFT code, 2 runs (102 atoms): 1,029 to 1,382 s each on 16 vCPUs (AMD EPYC, Intel Xeon).", "PBEsol points that relax a cluster, with the search for lower states (first steps chosen on PET-MAD-S v1.6.0, corrected to them), in the DFT code, 2 runs (102 atoms): 331 to 472 s each on 16 vCPUs (AMD EPYC, Intel Xeon 6975P-C).", "rev-vdW-DF2 points that relax a cluster, with the search for lower states (first steps chosen on PET-MAD-S v1.6.0, corrected to them), in the DFT code, 2 runs (102 atoms): 360 to 740 s each on 16 vCPUs (AMD EPYC, Intel Xeon).", "HSE06+D3(BJ) single point of a cluster on its slab, with the search for lower states, in the DFT code, 2 runs (102 atoms): 3,694 to 7,099 s each on 32 vCPUs (Intel Xeon).", "r²SCAN+rVV10 single points of a cluster lifted off its slab, with the search for lower states, in the DFT code, 2 runs (6 atoms): 245 to 1,378 s each on 8 vCPUs (AMD EPYC, Intel Xeon)."]}